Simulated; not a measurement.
{"property": "migration barrier, by several methods", "host": "CsI", "host_structure": "CsCl-type", "defect": "vacancy of I", "charge": 1, "unpaired_electrons": 0, "definition": "One hop of an atom of I into the fully charged vacancy, over the shortest distance between two sites of that element (in r²SCAN's perfect crystal, 4.62 Å), counted from the lower of its two ends. It had one elastic band, and no other path or form was sought, so it needn't be the barrier to long-range diffusion. That charge needn't be the stable one.", "in_every_method": "The structures are r²SCAN's, in fixed supercells on the host's r²SCAN lattice, and the other methods' values are at those. A method shares the doubts of those that it builds on. There is no zero-point, thermal or spin–orbit term, and the two functionals have no added dispersion term. The supercells have no spin polarisation. A charged cell has a uniform background, and no correction, which would nearly cancel in a barrier.", "check_against_measurements": "The measured barriers were in cubic halides, LiH, MgO and SrTiO₃, and all but one were under 1 eV, so they say little of other oxides, nitrides or higher charges, whose errors may be several times as large.", "methods": [{"method": "r²SCAN", "program": "dft", "how": "Plane-wave PAW DFT at 520 eV, in 250 sites. The structures were relaxed with Γ alone, and the value is from single points with one mean-value k-point.", "known_error": "It missed 18 measured barriers of vacancies in simple salts and oxides by 0.10 eV on average (at worst 0.34 too low).", "barrier_eV": 0.33, "energies_of_the_band's_images_as_relaxed_eV": [0.0, 0.08, 0.26, 0.32, 0.26, 0.08, 0.0]}, {"method": "HSE06", "program": "dft", "how": "r²SCAN's value, plus the change from r²SCAN to HSE06 in self-consistent single points, in 54 sites at 520 eV with one mean-value k-point.", "known_error": "It missed 18 measured barriers of vacancies in simple salts and oxides by 0.12 eV on average (at worst 0.38 too low).", "barrier_eV": 0.27}, {"method": "RPA+ on r²SCAN's orbitals", "program": "dft", "how": "r²SCAN's value, plus the change from r²SCAN to exact exchange with random-phase correlation and a local short-range correction, evaluated once on r²SCAN's orbitals. That is for the whole cell of 54 sites at 500 eV, without the cores' correlation, at the one k-point (½, ½, 0).", "known_error": "It missed 18 measured barriers of vacancies in simple salts and oxides by 0.09 eV on average (at worst 0.33 too low). Another k-point moved its change by up to 0.24 eV in a test with a small gap, and by 0.03 or less in four others.", "barrier_eV": 0.33, "each_run_with_its_scf": ["16.4 minutes on 32 vCPUs, with 17 GiB", "16.9 minutes on 32 vCPUs, with 17 GiB"]}, {"method": "RPA+ on HSE06's orbitals", "program": "dft", "how": "HSE06's value, plus the change from HSE06 to exact exchange with random-phase correlation and a local short-range correction, evaluated once on HSE06's orbitals. That is for the whole cell of 54 sites at 500 eV, without the cores' correlation, at the one k-point (½, ½, 0).", "known_error": "It missed 18 measured barriers of vacancies in simple salts and oxides by 0.09 eV on average (at worst 0.34 too low). Other k-points moved its change by up to 0.05 eV in five hops in Si and Ge.", "barrier_eV": 0.33, "each_run_with_its_scf": ["19.9 minutes on 32 vCPUs, with 28 GiB", "18.9 minutes on 32 vCPUs, with 28 GiB"]}, {"method": "CCSD(T) embedded in RPA+", "program": "dft", "how": "The value in RPA+ on HSE06's orbitals, plus the change when coupled cluster with singles, doubles and perturbative triples replaces it for 72 electrons on and around 1 I and 8 Cs, in the same cell and at the same k-point. It keeps about 8 to 11 virtual natural orbitals for each occupied one, with an MP2 correction for more. The rest of the crystal stays in RPA+.", "known_error": "It missed 18 measured barriers of vacancies in simple salts and oxides by 0.09 eV on average (at worst 0.34 too low). A larger region or more virtual orbitals moved it by up to 0.03 eV in five simple closed-shell hops.", "barrier_eV": 0.31, "each_run_with_its_scf_and_rpa": ["38.5 minutes on 60 vCPUs, with 85 GiB", "95.9 minutes on 60 vCPUs, with 89 GiB"]}], "warnings_in_those_runs": {"datasets_by_core": "the datasets of I don't use the default core.", "correlation_precision": "With these settings, the correlated method runs partly below double precision."}, "structures": {"about": "r²SCAN's places in the smaller cell, in Å, of the atoms near the change, at the minimum and then at the saddle, where like atoms are paired by nearness. A star marks CCSD(T)'s region.", "unit_cell_ang": [[4.617, 0.0, 0.0], [0.0, 4.617, 0.0], [0.0, 0.0, 4.617]], "supercell_ang": [[13.85, 0.0, 0.0], [0.0, 13.85, 0.0], [0.0, 0.0, 13.85]], "atoms": ["I* 0.00 0.00 0.00 → 2.11 0.00 0.00", "Cs* 2.00 2.43 -2.42 → 2.11 2.55 -2.55", "Cs* 2.00 2.42 2.42 → 2.11 2.55 2.55", "Cs* 2.00 -2.42 -2.42 → 2.11 -2.55 -2.55", "Cs* 2.00 -2.42 2.42 → 2.11 -2.55 2.55", "Cs* -2.50 -2.31 -2.31 → -2.56 -2.39 -2.40", "Cs* -2.50 -2.31 2.31 → -2.56 -2.39 2.40", "Cs* -2.50 2.31 -2.31 → -2.56 2.40 -2.40", "Cs* -2.50 2.31 2.31 → -2.56 2.40 2.40"]}, "run_times": ["r²SCAN relaxation of the crystal, in the DFT code (2 atoms): 11 s on 16 vCPUs (AMD EPYC).", "r²SCAN relaxation, in the DFT code, 4 runs (53 to 249 atoms): 22 to 279 s each on 16 vCPUs (AMD EPYC).", "r²SCAN elastic band, in the DFT code, 2 runs (53 to 249 atoms): 64 to 1,131 s each on 32 vCPUs (AMD EPYC).", "r²SCAN elastic band, in the DFT code (249 atoms): 655 s on 60 vCPUs (Intel Xeon).", "r²SCAN single point, in the DFT code, 4 runs (53 to 249 atoms): 12 to 351 s each on 16 vCPUs (AMD EPYC).", "r²SCAN single point, in the DFT code, 2 runs (249 atoms): 153 to 172 s each on 60 vCPUs (Intel Xeon).", "HSE06 single point, in the DFT code, 2 runs (53 atoms): 92 to 96 s each on 16 vCPUs (AMD EPYC).", "RPA+ single point on r²SCAN's orbitals, in the DFT code, 2 runs (53 atoms): 988 to 1,018 s each on 32 vCPUs (AMD EPYC).", "RPA+ single point on HSE06's orbitals, in the DFT code, 2 runs (53 atoms): 1,139 to 1,197 s each on 32 vCPUs (AMD EPYC).", "CCSD(T) within RPA+ single point on HSE06's orbitals, in the DFT code, 2 runs (53 atoms): 2,312 to 5,757 s each on 60 vCPUs (AMD EPYC, Intel Xeon)."]}